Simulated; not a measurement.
{"property": "nucleation of a metal on a surface: a small cluster, flat against heaped", "metal": "Nb", "atoms": 5, "substrate": "monolayer WSe₂", "series": ["Nb clusters on monolayer WSe₂, by the number of atoms", "Clusters of 5 atoms on monolayer WSe₂, by the metal", "Clusters of 5 Nb atoms, by the substrate"], "slab": "It's one free-standing layer. Its cell has 48 atoms.", "method": "Plane-wave PAW DFT, with a dipole correction, a 2×2 k-mesh and 0.03 eV of Gaussian smearing, from which the energies are extrapolated to none. r²SCAN+rVV10 (cutoff 450 eV) chose the structures. PBEsol (420 eV) and rev-vdW-DF2 (420 eV) relaxed those again wherever they give a value, with no wider search. Each of these has its own lattice constant. In the DFT code each final energy had a search for lower electronic states with collinear spins, which doesn't try every magnetic order. There is no spin–orbit, zero-point or thermal term, and no vibrations were calculated. The free atom is in each method's lowest state, which needn't be the real atom's.", "search": "The learned potentials PET-MAD-S v1.6.0 and PET-OMat-S v1.0.0 (with D3) and a third one relaxed 470 random, grown and altered starts, and any that split or came within 4.3 Å of its periodic image was dropped. r²SCAN+rVV10 at 450 eV on a 1×1 k-mesh shifted off Γ began to relax 19 of their low structures, and went on with 8, of which 2 had the full settings. A potential also chose some of the relaxations' steps, but every structure here ends on DFT's own forces (at most 0.06 eV/Å, or 0.08 in the other relaxed methods).", "definitions": "A cluster is heaped if an atom sits on top of others, or stands over 1.2 Å above one and clearly further from the slab, so an upright one counts. Any other is called flat, and can be tilted, puckered or even three-dimensional. Either may be a saddle. One under which a bond of the slab has parted counts apart, as reacted. Reactions, alloying and defects weren't searched for. But for their difference, the energies are of the lower of flat and heaped, and a positive binding is a gain.", "known_errors": "This method missed our own marks against measurements. In r²SCAN+rVV10, dimers' binding on metals had a median error of 47% (0.09 eV; always guessing the measured median gives 34%), too strong in 6 of 14, with the right sign in 10 of 11 changes over 0.1 eV. Lone atoms' binding, nearly all on metals, had a median error of 26% (0.53 eV; always guessing the measured median gives 15%), too strong in 21 of 26, with the right sign in 48 of 62 changes over 0.1 eV. Whether the flat cluster of six is the lower gave the observed wetting in 50 of 59 pairs, and wrongly said 'wets' in 9 and 'does not wet' in 0, while guessing that metals alone are wetted gets 50. No nitride, silica or passivated face was among these. A search of twice the effort from another seed, on 25 random pairs of this sort, ended over 0.1 eV lower for 8 of 129 structures and as much higher for 1 (by at most 1.2 eV, or 11% of that one's binding against free atoms). It found 6 forms that the first hadn't, and missed 3. With a denser mesh (and a metal one layer thicker) or a wider sheet, the binding per atom of 12 clusters of four against free atoms moved by at most 0.09 eV (2%). Heaped less flat moved by at most 0.11 eV (10% of its mean size), but for one case whose new search missed the lowest heap, by 2.0 eV.", "doubts": ["Some of these results are doubtful; see the notes after them."], "energies_eV": {"heaped less flat, for the whole cluster (positive if flat is lower)": {"r²SCAN+rVV10": -1.65, "PBEsol": -1.87, "rev-vdW-DF2": -1.56}, "binding per atom, against lone adatoms": {"r²SCAN+rVV10": 2.39}, "binding of the last atom, against a lone adatom": {"r²SCAN+rVV10": 3.7}, "energy per atom over the bulk metal": {"r²SCAN+rVV10": 2.69, "PBEsol": 2.63, "rev-vdW-DF2": 2.57}, "binding per atom, against free atoms": {"r²SCAN+rVV10": 4.07, "PBEsol": 5.07, "rev-vdW-DF2": 4.77}, "binding against two clusters, of 3 and 2 atoms": {"r²SCAN+rVV10": 4.79, "PBEsol": 4.9, "rev-vdW-DF2": 4.82}}, "agreement_on_the_sign": {"heaped less flat, for the whole cluster (positive if flat is lower)": "all 3 methods agree", "binding per atom, against lone adatoms": "all 3 methods agree"}, "structures_in_r²SCAN+rVV10": {"surface_cell_ang": [[13.2, 0.0], [6.6, 11.43]], "flat": {"shape": "planar", "raised_atoms": 0, "distances_between_neighbours_ang": [2.22, 2.22, 2.53, 2.53, 2.53, 2.73, 2.73], "each_atom's_nearest_in_the_slab_ang": ["Se 2.72", "Se 2.60", "Se 2.72", "Se 2.73", "Se 2.73"], "heights_over_the_clean_slab's_highest_atom_but_H_ang": [2.61, 2.52, 2.61, 2.62, 2.62], "largest_move_of_a_slab_atom_but_H_ang": 0.08, "bader_charge_e": 1.11, "atoms'_Hirshfeld_moments_muB": [-0.2, 0.4, -0.2, 0.4, 0.4], "moment_of_the_cell_muB": 1.0, "highest_filled_and_lowest_empty_level_on_the_mesh_from_the_vacuum_eV": [-4.0, -3.64], "binding_within_the_cluster_lifted_off_and_frozen_eV": 14.94, "binding_of_that_frozen_cluster_to_the_slab_eV": 3.78, "distance_to_its_periodic_image_ang": 8.3, "atoms_from_its_middle_ang": ["Nb 0.43 1.71 0.01", "Nb -1.02 -0.59 -0.08", "Nb 1.70 -0.48 0.01", "Nb 0.68 -2.46 0.02", "Nb -1.79 1.82 0.02"], "nearest_slab_atoms_ang": ["Se -0.89 -0.51 -2.67", "Se 2.41 -0.50 -2.61", "Se 0.78 2.34 -2.61", "Se -2.48 2.33 -2.57", "Se 0.77 -3.32 -2.57"]}, "heaped": {"shape": "three-dimensional", "raised_atoms": 1, "distances_between_neighbours_ang": [2.34, 2.39, 2.54, 2.54, 2.6, 2.6, 2.81, 2.91], "each_atom's_nearest_in_the_slab_ang": ["Se 3.00", "Se 2.50, Se 2.66, Se 2.75", "Se 2.84, Se 2.84", "Se 2.50, Se 2.66, Se 2.75", "Se 4.36"], "heights_over_the_clean_slab's_highest_atom_but_H_ang": [3.1, 1.79, 2.38, 1.79, 4.14], "largest_move_of_a_slab_atom_but_H_ang": 0.27, "bader_charge_e": 1.55, "atoms'_Hirshfeld_moments_muB": [0.2, 0.2, -0.1, 0.2, 0.1], "moment_of_the_cell_muB": 1.0, "highest_filled_and_lowest_empty_level_on_the_mesh_from_the_vacuum_eV": [-3.7, -3.36], "binding_within_the_cluster_lifted_off_and_frozen_eV": 16.55, "binding_of_that_frozen_cluster_to_the_slab_eV": 3.83, "distance_to_its_periodic_image_ang": 10.2, "atoms_from_its_middle_ang": ["Nb 1.57 -0.91 0.46", "Nb 0.90 1.16 -0.85", "Nb -1.63 0.94 -0.26", "Nb -0.55 -1.36 -0.85", "Nb -0.30 0.17 1.50"], "nearest_slab_atoms_ang": ["Se 1.20 -0.69 -2.50", "Se -0.74 2.34 -2.58", "Se -2.39 -0.52 -2.58", "Se -0.67 -3.47 -2.61", "Se 2.67 2.32 -2.61"]}}, "lone_adatom": {"binding_against_the_free_atom_eV": {"r²SCAN+rVV10": 1.68}, "in_r²SCAN+rVV10": {"each_atom's_nearest_in_the_slab_ang": ["Se 2.54, Se 2.54, Se 2.54"], "heights_over_the_clean_slab's_highest_atom_but_H_ang": [1.59], "largest_move_of_a_slab_atom_but_H_ang": 0.15, "bader_charge_e": 0.77, "atoms'_Hirshfeld_moments_muB": [3.1], "moment_of_the_cell_muB": 5.0, "highest_filled_and_lowest_empty_level_on_the_mesh_from_the_vacuum_eV": [-3.89, -3.19]}}, "free_atom's_unpaired_electrons": {"r²SCAN+rVV10": 5.0, "PBEsol": 5.0, "rev-vdW-DF2": 5.0, "HSE06+D3(BJ)": 5.0}, "bulk_metal_cohesive_energy_eV": {"r²SCAN+rVV10": 6.76, "PBEsol": 7.7, "rev-vdW-DF2": 7.34}, "clean_slab_in_r²SCAN+rVV10": {"band_edges_from_the_vacuum_on_a_3x3_mesh_through_Gamma_eV": [-5.35, -3.64]}, "other_runs": "Those of the lone adatom, the clean slab and the other references are in this pair's record of two atoms, and each smaller cluster's in its own.", "notes_on_the_results": {"doubts": ["The lone adatom is only metastable. A separate search found one that stretches or opens a bond of the surface, and is more strongly bound by 2.07 eV in r²SCAN+rVV10 (55% of its binding).", "The program questioned the state or energy of the flat cluster in r²SCAN+rVV10 (unconfirmed_state), the heaped cluster in r²SCAN+rVV10 (unconfirmed_state), the heaped cluster in PBEsol (unconfirmed_state), the free atom in PBEsol (fractionally_occupied_shell) and the free atom in rev-vdW-DF2 (fractionally_occupied_shell)."]}, "run_times": ["relaxations with a learned potential, and not DFT, 5 runs (53 atoms): 2 to 30 s each on one shared H100.", "search for a cluster's structures on the learned potential PET-MAD-S v1.6.0 (53 atoms): 250 s on 8 vCPUs (Intel Xeon).", "search for a cluster's structures on the learned potential PET-OMat-S v1.0.0 (53 atoms): 217 s on 8 vCPUs (Intel Xeon).", "r²SCAN+rVV10 points of a first look at a cluster, in the DFT code, 13 runs (53 atoms): 280 to 655 s each on 8 vCPUs (AMD EPYC, AMD EPYC 9755, Intel Xeon).", "r²SCAN+rVV10 points of a first look at a cluster (first steps chosen on PET-MAD-S v1.6.0, corrected to them), in the DFT code, 3 runs (53 atoms): 407 to 747 s each on 8 vCPUs (AMD EPYC 9755, Intel Xeon).", "r²SCAN+rVV10 points of a first look at a cluster (first steps chosen on PET-OMat-S v1.0.0, corrected to them), in the DFT code, 3 runs (53 atoms): 439 to 899 s each on 8 vCPUs (AMD EPYC, AMD EPYC 9755).", "r²SCAN+rVV10 points that relax a cluster, in the DFT code, 3 runs (53 atoms): 451 to 710 s each on 8 vCPUs (AMD EPYC, Intel Xeon).", "r²SCAN+rVV10 points that relax a cluster (first steps chosen on PET-OMat-S v1.0.0, corrected to them), in the DFT code, 2 runs (53 atoms): 508 to 1,175 s each on 8 vCPUs (AMD EPYC 9755).", "r²SCAN+rVV10 points that relax a cluster (first steps chosen on PET-MAD-S v1.6.0, corrected to them), in the DFT code, 3 runs (53 atoms): 154 to 675 s each on 8 vCPUs (AMD EPYC, Intel Xeon).", "r²SCAN+rVV10 points that relax a cluster, with the search for lower states, in the DFT code (53 atoms): 1,406 s on 16 vCPUs (Intel Xeon).", "r²SCAN+rVV10 points that relax a cluster, with the search for lower states (first steps chosen on PET-MAD-S v1.6.0, corrected to them), in the DFT code (53 atoms): 1,136 s on 16 vCPUs (AMD EPYC).", "PBEsol points that relax a cluster, with the search for lower states, in the DFT code (53 atoms): 489 s on 16 vCPUs (AMD EPYC 9755).", "rev-vdW-DF2 points that relax a cluster, with the search for lower states, in the DFT code (53 atoms): 649 s on 16 vCPUs (AMD EPYC 9755).", "r²SCAN+rVV10 single points of a cluster lifted off its slab, with the search for lower states, in the DFT code, 2 runs (5 atoms): 190 to 193 s each on 8 vCPUs (AMD EPYC 9755, Intel Xeon).", "PBEsol points that relax a cluster, with the search for lower states (first steps chosen on PET-MAD-S v1.6.0, corrected to them), in the DFT code (53 atoms): 490 s on 16 vCPUs (Intel Xeon 6975P-C).", "rev-vdW-DF2 points that relax a cluster, with the search for lower states (first steps chosen on PET-MAD-S v1.6.0, corrected to them), in the DFT code (53 atoms): 489 s on 16 vCPUs (AMD EPYC)."]}